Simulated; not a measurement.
{"series": "Paramagnetic pairs with an interstitial O in α-Al₂O₃, at the charge -1", "what_changes": "its partner (a small v is a vacancy)", "about": "These values are gathered from the members' own records, and the series may have further members that aren't given here. A pair of members is compared in the methods that have both. The methods disagree on it if two put it in opposite orders, each by more than any stated margin, and it's otherwise too close to tell if one is within that margin. Signs are counted likewise. A percentage is null where the mean size is within the margin. Agreement between methods doesn't show that they're right.", "quantities": [{"quantity": "the principal hyperfine coupling of ²⁷Al, for the shell and along the axis where it's largest in HSE06, in MHz", "methods_and_checks": ["These are calculated by DFT in VASP, in HSE06, a dielectric-dependent PBE0, r²SCAN and PBEsol, all at HSE06's static structure, with no spin–orbit coupling. Even in the hybrids, a small isotropic part can be off by tens of per cent or more for that reason, as each record's tests on radicals show. Each cell has one k-point. For the same spin density a coupling goes as 1/S. Against measured couplings, HSE06's median error in size was 7% for nuclei other than transition-metal guests' own, which passed our check, and 39% for those, which missed it: d³ and d⁵ ions were too small, and the d⁷ and d⁸ ions of Co, Ni and Cu too large."], "members": [{"member": "Ga_Al, S = 1/2", "note": "never the lowest charge", "HSE06": -32.8, "DD-PBE0": -35.7, "r²SCAN": -28.0, "PBEsol": -23.9}, {"member": "La_Al, S = 1/2", "note": "never the lowest charge", "HSE06": -31.7, "DD-PBE0": -34.6, "r²SCAN": -26.4, "PBEsol": -22.1}, {"member": "O_i, S = 1/2", "note": "never the lowest charge", "HSE06": -42.2, "DD-PBE0": -46.3, "r²SCAN": -35.0, "PBEsol": -28.7}, {"member": "Y_Al, S = 1/2", "note": "never the lowest charge", "HSE06": -29.9, "DD-PBE0": -32.3, "r²SCAN": -25.6, "PBEsol": -22.6}], "agreement": {"margin": 1.0, "all methods": {"on_each_member's_sign": {"agree": 4, "disagree": 0}, "on_each_pair's_order": {"agree": 5, "disagree": 0, "too_close_to_tell": 1}}, "DD-PBE0 against HSE06": {"on_each_member's_sign": {"agree": 4, "disagree": 0}, "on_each_pair's_order": {"agree": 6, "disagree": 0}, "mean_difference": -3.08, "mean_absolute_difference_as_percent_of_the_mean_size": 9.0, "mean_absolute_difference_in_changes_between_members_as_percent_of_their_mean_size": 13.4}, "r²SCAN against HSE06": {"on_each_member's_sign": {"agree": 4, "disagree": 0}, "on_each_pair's_order": {"agree": 5, "disagree": 0, "too_close_to_tell": 1}, "mean_difference": 5.4, "mean_absolute_difference_as_percent_of_the_mean_size": 15.8, "mean_absolute_difference_in_changes_between_members_as_percent_of_their_mean_size": 24.2}, "PBEsol against HSE06": {"on_each_member's_sign": {"agree": 4, "disagree": 0}, "on_each_pair's_order": {"agree": 5, "disagree": 0, "too_close_to_tell": 1}, "mean_difference": 9.82, "mean_absolute_difference_as_percent_of_the_mean_size": 28.8, "mean_absolute_difference_in_changes_between_members_as_percent_of_their_mean_size": 50.8}}}, {"quantity": "the principal hyperfine coupling of ¹⁷O, for the shell and along the axis where it's largest in HSE06, in MHz", "methods_and_checks": ["These are calculated by DFT in VASP, in HSE06, a dielectric-dependent PBE0, r²SCAN and PBEsol, all at HSE06's static structure, with no spin–orbit coupling. Even in the hybrids, a small isotropic part can be off by tens of per cent or more for that reason, as each record's tests on radicals show. Each cell has one k-point. For the same spin density a coupling goes as 1/S. Against measured couplings, HSE06's median error in size was 7% for nuclei other than transition-metal guests' own, which passed our check, and 39% for those, which missed it: d³ and d⁵ ions were too small, and the d⁷ and d⁸ ions of Co, Ni and Cu too large."], "members": [{"member": "Ga_Al, S = 1/2", "note": "never the lowest charge", "HSE06": -232.0, "DD-PBE0": -240.0, "r²SCAN": -255.0, "PBEsol": -201.0}, {"member": "La_Al, S = 1/2", "note": "never the lowest charge", "HSE06": -244.0, "DD-PBE0": -253.0, "r²SCAN": -267.0, "PBEsol": -210.0}, {"member": "O_i, S = 1/2", "note": "never the lowest charge", "HSE06": -213.0, "DD-PBE0": -221.0, "r²SCAN": -229.0, "PBEsol": -179.0}, {"member": "Y_Al, S = 1/2", "note": "never the lowest charge", "HSE06": -256.0, "DD-PBE0": -264.0, "r²SCAN": -273.0, "PBEsol": -226.0}], "agreement": {"margin": 1.0, "all methods": {"on_each_member's_sign": {"agree": 4, "disagree": 0}, "on_each_pair's_order": {"agree": 6, "disagree": 0}}, "DD-PBE0 against HSE06": {"on_each_member's_sign": {"agree": 4, "disagree": 0}, "on_each_pair's_order": {"agree": 6, "disagree": 0}, "mean_difference": -8.25, "mean_absolute_difference_as_percent_of_the_mean_size": 3.5, "mean_absolute_difference_in_changes_between_members_as_percent_of_their_mean_size": 2.1}, "r²SCAN against HSE06": {"on_each_member's_sign": {"agree": 4, "disagree": 0}, "on_each_pair's_order": {"agree": 6, "disagree": 0}, "mean_difference": -19.8, "mean_absolute_difference_as_percent_of_the_mean_size": 8.4, "mean_absolute_difference_in_changes_between_members_as_percent_of_their_mean_size": 19.1}, "PBEsol against HSE06": {"on_each_member's_sign": {"agree": 4, "disagree": 0}, "on_each_pair's_order": {"agree": 6, "disagree": 0}, "mean_difference": 32.2, "mean_absolute_difference_as_percent_of_the_mean_size": 13.7, "mean_absolute_difference_in_changes_between_members_as_percent_of_their_mean_size": 10.6}}}]}